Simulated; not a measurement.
{"title": "A radical breaks one of a surface atom's bonds (the etchant: F; the surface: diamond(111), with one F on each top C atom; the site: 1; the bond: to *C (a back bond); the atom's end groups: F₃; the atom's bonds to the solid: 1; the atom that the radical attacks: the reacting one; the earlier steps: 2 × F₂)", "sort": "a radical breaks one of a surface atom's bonds", "series": [{"series": "A radical breaks one of a surface atom's bonds (the surface: diamond(111), with one F on each top C atom; the site: 1; the bond: to *C (a back bond); the atom's end groups: F₃; the atom's bonds to the solid: 1; the atom that the radical attacks: the reacting one; the earlier steps: 2 × F₂)", "what_changes": "the etchant", "here": "F"}, {"series": "A radical breaks one of a surface atom's bonds (the etchant: F; the atom's end groups: F₃; the atom's bonds to the solid: 1; the atom that the radical attacks: the reacting one; the earlier steps: 2 × F₂; the kind of bond: one to the solid)", "what_changes": "the surface and its site", "here": "diamond(111), with one F on each top C atom; site 1; (*C)CF₃; bond to *C (a back bond)"}, {"series": "A radical breaks one of a surface atom's bonds (the etchant: F; the surface: diamond(111), with one F on each top C atom; the site: 1; the atom's end groups at first: F; the atom that the radical attacks: the reacting one; the kind of bond: one to the solid; the earlier steps' gas: F₂)", "what_changes": "the number of earlier steps on that atom", "here": "2, (*C)CF₃, bond to *C (a back bond)"}], "method": "The structures were to be converged with r²SCAN+rVV10 on a slab, in VASP 6.6.1, after any search for them with a learned potential.", "no_result": "The potential found no product of an earlier step that holds together. ", "run_times": ["r²SCAN+rVV10 relaxation in VASP, with the learned potential PET-MAD choosing the steps (128 atoms): 2,823 s on 32 vCPUs (AMD EPYC).", "r²SCAN+rVV10 single point in VASP, after a rough start in RPBE (128 atoms): 578 s on 32 vCPUs (AMD EPYC).", "search for the lowest product with the learned potential PET-MAD and D3(BJ) (130 atoms): 347 s on 16 vCPUs (AMD EPYC)."]}